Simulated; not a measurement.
{"formula": "Ta5AlP2", "space_group": "I4/mcm", "property": "orbital make-up of the electronic states", "method": {"name": "r²SCAN, with Löwdin's projections of the states", "program": "our DFT code", "known_error": "In our tests on 61 crystals, our DFT code and VASP agreed within 0.05 eV on a centre and 1 point on a share nine times in ten, but another choice of orbitals often changes a share by 10 to 60% of itself, and typically moves a centre by 0.1 eV, or by 0.3 for an early metal's d and 0.7 for a metal's p."}, "notes": ["Our DFT code projects the states on free atoms' orbitals, made orthogonal by Löwdin's method, and our own script averages over energy, so counts and shares are approximate.", "A shell's centre is the mean energy of the middle 80% of its filled states, over all its element's atoms, and its marks are the means around their 10% and 90% points. Its count includes its share of the bonds, so a formally empty shell has one too.", "Energies are from the Fermi level, and states are counted down to −17 eV. A shell may have gaps between its marks, so its centre is a mean and needn't be a level. Weight in a distant band can pull a mark far out, and the centre too.", "Densities of states are of both spins, and are converged to about 5%, except beside narrow peaks and in dips. Those at the Fermi level are averaged over about 0.1 eV, so beside a steep edge they take in its tail.", "The rest of the states lies in shells that aren't named, such as most elements' outer s, or in no orbital, as between the atoms. Most metals' empty p shells aren't projected on, so their neighbours' counts and shares take in part of that weight.", "These states are calculated without spin–orbit coupling, which would split Ta 5d."], "values": {"filled_shells": {"Ta 5d": {"electrons_per_atom": 4.2, "centre_eV": -3.06, "lower_mark_eV": -7.1, "upper_mark_eV": -0.9}, "Al 3p": {"electrons_per_atom": 2.5, "centre_eV": -3.24, "lower_mark_eV": -6.3, "upper_mark_eV": -1.7}, "P 3p": {"electrons_per_atom": 3.5, "centre_eV": -5.81, "lower_mark_eV": -8.1, "upper_mark_eV": -2.7}}, "states_at_the_fermi_level_per_eV_per_atom": 0.44, "mean_states_per_eV_per_atom_in_ranges_from_the_fermi_level": {"−1.5 to 0 eV": 0.36, "−0.3 to 0 eV": 0.37, "0 to 0.3 eV": 0.5, "0 to 1.5 eV": 0.6}, "shares_at_the_fermi_level_percent": {"Ta 5d": 84, "P 3p": 6, "Al 3p": 2, "the rest": 8}, "states_at_the_fermi_level_per_eV_per_atom_of_its_element": {"Ta 5d": 0.59, "Al 3p": 0.078, "P 3p": 0.11}}, "structure": {"cell": {"a": 6.595, "c": 11.617}, "sites": [["Ta", "4c", 0, 0, 0], ["Ta", "16l", 0.1573, 0.6573, 0.145], ["Al", "4a", 0, 0, 0.25], ["P", "8h", 0.3611, 0.8611, 0]], "relaxed_in": "r²SCAN", "starting_structure": "a guess, made by putting other elements into another crystal's structure, and relaxing or resizing it with learned potentials"}, "ground_state": {"method": "r²SCAN", "program": "our DFT code", "energy_above_hull_meV_per_atom": 19, "magnetic_order": "none"}, "notes_on_the_results": {"notes": ["Within 1.5 eV of the Fermi level the density of states, per eV and atom and averaged over about 0.1 eV, is highest (0.94) at the upper end of that range. Within 1.5 eV of the Fermi level it is lowest (0.23) at −0.70 eV."]}, "run_times": {"this_property": ["Our DFT code, r²SCAN single point with density of states (16 atoms, 6×6×6 k-mesh, 12×12×12 k-mesh for the density of states): 31 s on 16 vCPUs (AMD EPYC)."]}}